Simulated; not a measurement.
{"material": "amorphous La₃₇Si₃₆Sc₂₇ oxynitride with 31% N", "family": "silicate, aluminate and oxynitride glasses", "design": {"Al": 0, "Mg": 0, "Sr": 0, "La": 37, "Y": 0, "Sc": 27, "Ta": 0, "Ti": 0, "nitrogen": 31}, "nominal_atomic_percent": {"La": 15.07, "Si": 14.67, "Sc": 11.0, "O": 40.89, "N": 18.37}, "method": "One small cell of this glass, which a learned potential quenched from the melt. r²SCAN in the DFT code relaxed the atoms without spin, in a cell whose volume the potential had set, and HSE06 was run on the result. A gap lies between a cell's highest filled and lowest empty levels at Γ, so tail and defect states count. The formation energy is from the elements' crystals and O₂ and N₂ molecules, with no correction. The quench is many orders of magnitude faster than any real melt's, and the glass has no hydrogen or pores, so a deposited film may be denser or lighter. This composition may crystallise, unmix or lose nitrogen when it is really melted.", "check_against_measurements": "None of these values has been checked against measurements.", "atoms_in_the_cell": {"La": 12, "N": 15, "O": 33, "Sc": 9, "Si": 12}, "shows_crystalline_order": false, "formation_energy_ev_per_atom": -2.824, "r2scan_gap_ev": 3.028, "hse06_gap_ev": 4.015, "relaxation": {"converged": true, "steps": 7, "energy_change_ev": -0.165, "largest_force_left_ev_per_angstrom": 0.051}, "structure_from_the_learned_potential": {"cubic_cell_side_angstrom": 10.437, "positions_angstrom": {"La": [[5.381, 2.199, 3.443], [7.775, 0.016, 1.841], [10.141, 9.129, 9.562], [8.093, 3.753, 1.091], [5.463, 2.557, 7.324], [3.464, 7.805, 10.344], [2.394, 3.306, 0.763], [8.8, 1.91, 5.237], [1.958, 1.503, 5.208], [0.406, 5.104, 3.921], [3.931, 8.149, 4.117], [1.958, 5.141, 7.441]], "N": [[7.814, 8.696, 8.494], [4.782, 6.97, 1.862], [10.224, 9.914, 1.506], [7.603, 7.782, 0.908], [8.83, 6.438, 9.282], [3.536, 4.558, 2.778], [6.695, 8.426, 3.291], [2.088, 9.783, 8.495], [4.503, 4.791, 7.934], [0.422, 7.973, 3.389], [2.591, 9.245, 1.898], [6.113, 0.746, 8.751], [5.838, 6.781, 9.27], [8.997, 8.256, 5.232], [1.579, 1.453, 2.637]], "O": [[3.709, 0.244, 3.894], [9.665, 3.919, 9.632], [7.702, 0.237, 6.645], [6.776, 4.116, 9.332], [1.625, 8.799, 5.731], [3.789, 3.306, 5.17], [3.914, 1.415, 1.622], [3.148, 7.413, 7.543], [4.643, 4.73, 0.345], [6.745, 3.273, 5.149], [5.424, 9.394, 0.925], [0.579, 1.691, 0.172], [4.932, 5.801, 4.898], [6.21, 4.583, 2.543], [7.095, 0.643, 3.981], [0.132, 4.695, 1.657], [3.611, 1.075, 6.93], [5.408, 8.383, 5.873], [2.432, 5.688, 5.073], [1.362, 1.947, 7.803], [8.805, 0.576, 9.157], [8.7, 2.77, 7.389], [6.568, 1.876, 1.235], [0.555, 7.745, 7.808], [8.535, 5.607, 3.59], [9.271, 1.91, 2.191], [3.458, 1.695, 9.474], [7.264, 5.946, 6.625], [0.401, 3.132, 4.992], [1.906, 5.294, 9.721], [10.426, 0.087, 4.811], [10.024, 5.425, 6.799], [0.934, 7.629, 0.655]], "Sc": [[0.094, 5.738, 10.408], [10.04, 2.151, 8.808], [9.023, 7.208, 7.061], [5.299, 6.729, 7.1], [5.166, 0.865, 0.047], [8.613, 7.515, 3.114], [6.902, 5.178, 4.709], [7.07, 9.31, 5.178], [8.472, 4.653, 8.054]], "Si": [[0.957, 8.715, 1.949], [7.449, 7.413, 9.627], [0.107, 8.899, 4.825], [4.838, 5.276, 1.932], [2.644, 0.957, 8.251], [1.939, 8.516, 7.368], [2.897, 0.397, 2.436], [5.435, 5.092, 9.323], [3.668, 4.785, 4.474], [7.493, 10.384, 8.261], [6.102, 8.059, 1.72], [0.22, 1.143, 1.692]]}}, "structure_relaxed_by_dft": {"cubic_cell_side_angstrom": 10.437, "positions_angstrom": {"La": [[5.376, 2.206, 3.434], [7.784, 0.005, 1.854], [10.148, 9.119, 9.557], [8.101, 3.751, 1.105], [5.509, 2.534, 7.336], [3.42, 7.761, 10.379], [2.384, 3.278, 0.77], [8.782, 1.898, 5.234], [1.949, 1.512, 5.215], [0.397, 5.099, 3.904], [3.962, 8.14, 4.157], [1.98, 5.164, 7.445]], "N": [[7.811, 8.704, 8.488], [4.777, 6.955, 1.849], [10.226, 9.936, 1.504], [7.623, 7.733, 0.921], [8.858, 6.471, 9.232], [3.523, 4.551, 2.785], [6.683, 8.387, 3.299], [2.101, 9.788, 8.483], [4.511, 4.79, 7.935], [0.415, 7.979, 3.382], [2.581, 9.269, 1.866], [6.162, 0.781, 8.81], [5.855, 6.767, 9.278], [9.002, 8.263, 5.232], [1.58, 1.473, 2.63]], "O": [[3.69, 0.237, 3.892], [9.628, 3.929, 9.618], [7.625, 0.256, 6.634], [6.772, 4.117, 9.352], [1.629, 8.813, 5.72], [3.762, 3.311, 5.169], [3.93, 1.413, 1.638], [3.179, 7.432, 7.519], [4.632, 4.713, 0.347], [6.763, 3.29, 5.12], [5.455, 9.365, 0.91], [0.542, 1.759, 0.189], [4.927, 5.779, 4.902], [6.208, 4.581, 2.527], [7.064, 0.633, 3.981], [0.072, 4.706, 1.624], [3.632, 1.097, 6.937], [5.406, 8.393, 5.883], [2.418, 5.681, 5.068], [1.388, 1.977, 7.817], [8.861, 0.57, 9.067], [8.7, 2.784, 7.377], [6.555, 1.868, 1.271], [0.598, 7.717, 7.794], [8.522, 5.608, 3.601], [9.261, 1.922, 2.227], [3.452, 1.675, 9.499], [7.254, 5.961, 6.621], [0.369, 3.144, 4.971], [1.912, 5.306, 9.744], [10.424, 0.104, 4.811], [10.027, 5.4, 6.815], [0.92, 7.605, 0.687]], "Sc": [[0.076, 5.743, 10.378], [10.037, 2.175, 8.779], [9.066, 7.169, 7.057], [5.313, 6.729, 7.144], [5.156, 0.838, 0.054], [8.619, 7.496, 3.104], [6.893, 5.2, 4.725], [7.072, 9.302, 5.193], [8.468, 4.648, 8.055]], "Si": [[0.949, 8.727, 1.947], [7.472, 7.412, 9.623], [0.105, 8.915, 4.811], [4.824, 5.256, 1.93], [2.663, 0.964, 8.246], [1.956, 8.525, 7.346], [2.895, 0.409, 2.435], [5.432, 5.086, 9.33], [3.657, 4.786, 4.48], [7.497, 10.386, 8.258], [6.121, 8.018, 1.715], [0.208, 1.165, 1.696]]}}, "run_times": ["a learned potential's quench at 7 K/ps in LAMMPS, 4 melts to a run, 4 runs (400 atoms): 3,536 to 3,574 s each on 4 vCPUs (AMD EPYC).", "a learned potential's quench of 6 small cells in LAMMPS (81 atoms): 215 s on 4 vCPUs (AMD EPYC).", "r²SCAN relaxation, 6 runs (76 to 81 atoms): 52 to 103 s each on 16 vCPUs (AMD EPYC, Intel Xeon).", "r²SCAN single point, 6 runs (76 to 81 atoms): 6 to 14 s each on 16 vCPUs (AMD EPYC).", "HSE06 single point, 6 runs (76 to 81 atoms): 17 to 33 s each on 16 vCPUs (AMD EPYC, Intel Xeon)."]}